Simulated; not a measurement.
{"film": "amorphous SnO₂", "defect": "one H in an oxygen vacancy", "series": "Single H atoms in oxygen vacancies in amorphous SnO₂, from site to site", "method": "Plane-wave PAW DFT in our DFT code, at the one k-point (¼, ¼, ¼) and at the film's own fixed lattice. r²SCAN found the structures, with the middle of a smooth cutoff at 330 eV in the searches and then at 540 eV. HSE06, DD-PBE0 and HISS are single points at those structures, at 510 eV. DD-PBE0 has 1/ε∞ = 0.259 of exact exchange, by the film's calculated ε∞, and HISS is a double range-separated hybrid. An even number of electrons was relaxed without spin, and then tested for a lower magnetic state in r²SCAN, but in the hybrids only at saddles with a narrow gap. \"HSE06, relaxed\" is no single point, but has each structure converged again in HSE06. At each charge DFT relaxed starting structures about the site, and for a full shell that stayed there a learned potential proposed more. The lowest form at the site was taken, which needn't be the lowest in the cell. Where hops were searched, it then settled, step by step, into any lower minimum that it reaches with its electrons kept, either over less than 0.2 eV or, if that minimum is no hop away, by a way no higher than its lowest hop. Values are for the settled form unless they say otherwise. Only forms with the H on metal were searched, and a hydroxyl beside trapped electrons may lie lower, as one did by 1.1 eV in r²SCAN in a cell of amorphous SnO₂. Further electrons count as the defect's if a metal within 4.2 Å of the H has a good share of them, so their trap may be a new bond beside it. Some starts at −1 moved metals, an O or the H by 1 to 3 Å to make room for one, and how fast such a form arises is unknown. The learned potential followed up only the first round of those starts, and only where that gave a new or lower form. A hop moves an O or H by over 1.5 Å to another site, or changes what an H is bonded to. It keeps any trapped electrons at every minimum and saddle on its way, and in r²SCAN has a barrier back of at least 0.15 eV. Its barrier is r²SCAN's highest saddle over the start, with no zero-point energy or correction for images. Where it has several, those within 0.1 eV of that one were tested too, and some lower ones, as where its prefactor is large. Its rate adds the waiting time over any of them that lengthens the wait by a quarter or more in some method. An untested one may still be the slowest. A rate is along that one way, and counts no time in any minimum but the start. A hop's end may fall further. A single hop may be undone, so these aren't the activation energies of diffusion. Climbing-image nudged elastic bands (NEBs) ran towards the likeliest neighbouring minima. A saddle was sought at each hump, and any that converged was relaxed down both sides, until saddles, or NEBs with no hump, joined the two ends, or a few rounds had run. The lowest hops found are given, with each sort of end in turn. Rates are from harmonic transition-state theory with quantum modes and no thermal expansion, times Skodje and Truhlar's tunnelling factor for a parabolic barrier. A prefactor is one saddle's rate divided by exp(−barrier/kT), so it includes the zero-point energy, which the barrier leaves out. Every method's rate has r²SCAN's prefactor, in which any other mode within 15 cm⁻¹ of zero counts as 15. The modes are the whole cell's, at the lower cutoff. Structures and charges are r²SCAN's. A metal counts as bonded to O and to H within 2.6 and 2.35 Å for Sn. A bond to O is broken or made if it passes that by 0.15 Å on both sides. Coordinates are in Å from the O, the vacant site, the H or the middle of two H.", "film's_making": "The film is modelled by 6 cubic and periodic cells of 156 atoms, with no surface and no hydrogen of their own. They're fully oxidised (Sn at +4), so no cation dopes them, and they have no carriers. A learned potential cooled each from a melt, at 30 K/ps from 1,900 to 700 K, at no pressure. r²SCAN relaxed the cells to zero pressure, though a cube keeps a shear stress, mostly of 1 to 2 GPa, and aged them: it put a vacancy (neutral, and +2) or a proton at each O, or a hydride beside each metal atom, relaxed, undid that and relaxed again, and kept forms that were over 0.04 eV lower with no O–O or metal–metal bond. A wider search can still find lower ones. A sputtered or ALD film isn't made so, and its structure may differ.", "known_errors": "A random sample of defects was repeated, across some tens of amorphous oxides of In or Sn with various other cations. At the same structures, 55 r²SCAN barriers differed in VASP by 0.04 eV (root mean square; 5% of their mean). Against the RPA at the same structures, 227 barriers differed by 14% of their mean in r²SCAN, 8% in HSE06, 7% in DD-PBE0 and 18% in HISS (root mean squares). On average r²SCAN's were 7% lower, and HISS's 7% higher. The following tests are of the same methods in amorphous In–Ga–Zn oxides, and not in this film. At 34 sites r²SCAN's search was repeated with twice the effort and another seed. Of their 50 lowest barriers, 37 stayed within 0.05 eV. The rest moved by a median of 24%, and three several-fold, mostly as the defect began in another form. At the full cutoff and with opposite finite differences, 12 hops' r²SCAN prefactors moved by 0.08 of a decade (root mean square; 20%), but the harmonic approximation itself wasn't tested. Converged again in cells eight times as large, in r²SCAN at the lower cutoff, 61 barriers moved by 0.10 eV (root mean square; 12% of their mean), and most where the defect rearranges the film widely. Nine more had saddles whose filled level lay over r²SCAN's conduction edge or within 0.3 eV of it, and at least four of those ionised. Even with their electrons kept at the defect, the nine fell by 25% on average (17% in HSE06 at those structures), and two by over 75%.", "lab_check": "Nothing that this method gives for defects in this film has been checked against measurements. Against six measured amorphous oxides with Sn or Mg, HSE06's gaps were on average 31% too narrow, and HISS's and DD-PBE0's 12 and 15% off (root mean squares). What follows is of the same method in oxides of In, Ga and Zn alone. We found no measured barrier or rate that is known to be this defect's, so these values are unchecked. Models of films' anneals and transistors' drift that were built on like calculations have missed their tests against measurements.", "cell": {"atoms": "Sn52 O104", "side_Å": 12.68, "film's_density_g/cm³": 6.41}, "site": "cell 1, site 122 (Sn2), an O that was chosen at random, apart from its cell's others", "charges": [{"charge": "+1", "start": {"vacant_O_site_in_the_perfect_film": {"its_metals_(and_how_many_O_each_has)": "Sn at 1.95 Å (6 O), Sn at 1.97 Å (6 O)", "Bader_charge_e": -1.28, "electron's_potential_energy_over_the_mean_at_O_eV": 0.71}, "hydrogen_is": "H on metal", "hydrogen": [{"nearest_O_Å": 2.473, "its_metals": "Sn at 1.73 Å (5 O), Sn at 2.27 Å (6 O)", "Bader_charge_e": -0.36}]}, "search": "36 relaxations at neighbouring places, 23 NEBs and 31 saddles", "hops": [{"hop": "from H on metal to a hydroxyl", "saddles_on_the_way": 1, "H_moves_Å": [2.74], "film's_change": {"furthest_move": "O by 0.82 Å", "move_over_0.5_Å": "1 O", "bonds_broken": "1 Sn–O", "bonds_made": "1 Sn–O"}, "saddle": {"its_unstable_mode_moves_most": "H", "hydrogen": [{"nearest_O_Å": 1.544, "its_metals": "Sn at 1.82 Å (5 O)", "Bader_charge_e": 0.0}], "atoms_within_3.5_Å_of_the_moving_H_xyz": "H 0.00 0.00 0.00; O 0.85 0.67 -1.10; Sn -0.53 0.42 1.69; O 0.22 -1.71 -1.61; O -0.48 2.37 0.88; Sn -0.19 0.01 -2.71; Sn 2.66 -0.22 -0.82; O 1.46 1.22 2.09; Sn -1.71 -2.25 -0.91; O 2.52 -1.13 1.13; O -2.07 -0.75 -2.22; O 0.55 -1.12 2.91; O -2.69 1.01 1.58", "imaginary_wavenumber_cm⁻¹": 997}, "end": {"hydrogen_is": "a hydroxyl", "hydrogen": [{"nearest_O_Å": 0.99, "next_O_Å": 1.67, "between_those_O_Å": 2.65, "nearest_O's_metals": "Sn at 2.06 Å (6 O), Sn at 2.21 Å (6 O)", "Bader_charge_e": 0.63}], "trapped_electrons": {"of_the_highest_filled_level": "Sn with 5 O has 25% (and gains 0.82 e), Sn with 5 O has 12% (and gains 0.40 e)", "closest_of_those_metals": "Sn–Sn at 3.28 Å, against 3.64 in the perfect film"}}, "end_over_the_start_eV": {"r²SCAN": -0.96, "HSE06": -0.95, "DD-PBE0": -0.94, "HISS": -0.8, "HSE06, relaxed": -0.96}, "barrier_eV": {"r²SCAN": 0.64, "HSE06": 0.67, "DD-PBE0": 0.69, "HISS": 0.82, "HSE06, relaxed": 0.68}, "barrier's_range_across_methods": {"eV": 0.18, "percent_of_their_mean": 26}, "zero-point_change_eV": -0.05, "rates": {"100 °C": {"prefactor_THz": 61.0, "log10_of_the_rate_per_second": {"r²SCAN": 5.2, "HSE06": 4.7, "DD-PBE0": 4.5, "HISS": 2.7, "HSE06, relaxed": 4.6}, "range_in_decades": 2.5, "H's_rate_over_D's": 2.4}, "250 °C": {"prefactor_THz": 32.0, "log10_of_the_rate_per_second": {"r²SCAN": 7.4, "HSE06": 7.0, "DD-PBE0": 6.9, "HISS": 5.6, "HSE06, relaxed": 7.0}, "range_in_decades": 1.8, "H's_rate_over_D's": 1.8}, "400 °C": {"prefactor_THz": 24.0, "log10_of_the_rate_per_second": {"r²SCAN": 8.6, "HSE06": 8.4, "DD-PBE0": 8.2, "HISS": 7.3, "HSE06, relaxed": 8.3}, "range_in_decades": 1.4, "H's_rate_over_D's": 1.6}}}, {"hop": "from H on metal to a hydroxyl", "saddles_on_the_way": 1, "H_moves_Å": [1.68], "film's_change": {"furthest_move": "O by 0.72 Å", "move_over_0.5_Å": "1 O", "bonds_broken": "1 Sn–O"}, "saddle": {"its_unstable_mode_moves_most": "H", "hydrogen": [{"nearest_O_Å": 1.376, "next_O_Å": 2.46, "between_those_O_Å": 2.57, "nearest_O's_metals": "Sn at 2.09 Å (6 O), Sn at 2.22 Å (6 O), Sn at 2.27 Å (6 O)", "its_metals": "Sn at 1.95 Å (5 O)", "Bader_charge_e": 0.13}], "atoms_within_3.5_Å_of_the_moving_H_xyz": "H 0.00 0.00 0.00; O 0.17 -0.74 -1.15; Sn -0.38 1.19 1.50; O 1.14 1.62 -1.47; Sn -1.79 -1.44 -0.98; O 2.63 -0.26 1.00; Sn -0.16 0.86 -2.72; O 0.70 -0.32 2.84; Sn 2.83 0.67 -1.01; O -2.00 0.04 -2.34; O -1.83 -2.52 0.68; O 1.56 2.04 1.95; O -0.36 3.14 0.69; Sn 1.31 -2.55 -1.77; O -3.36 -0.39 0.03; O 1.55 -3.07 0.16; O -2.59 1.82 1.44; O 2.94 -1.38 -1.28", "imaginary_wavenumber_cm⁻¹": 1173}, "end": {"hydrogen_is": "a hydroxyl", "hydrogen": [{"nearest_O_Å": 0.977, "next_O_Å": 2.15, "between_those_O_Å": 3.02, "nearest_O's_metals": "Sn at 2.08 Å (6 O), Sn at 2.16 Å (6 O)", "Bader_charge_e": 0.61}], "trapped_electrons": {"of_the_highest_filled_level": "Sn with 5 O has 31% (and gains 0.94 e)"}}, "end_over_the_start_eV": {"r²SCAN": 0.07, "HSE06": -0.01, "DD-PBE0": 0.01, "HISS": 0.12, "HSE06, relaxed": -0.03}, "barrier_eV": {"r²SCAN": 0.76, "HSE06": 0.79, "DD-PBE0": 0.8, "HISS": 0.96, "HSE06, relaxed": 0.79}, "barrier's_range_across_methods": {"eV": 0.2, "percent_of_their_mean": 24}, "zero-point_change_eV": -0.08, "rates": {"100 °C": {"prefactor_THz": 210.0, "log10_of_the_rate_per_second": {"r²SCAN": 4.0, "HSE06": 3.7, "DD-PBE0": 3.5, "HISS": 1.3, "HSE06, relaxed": 3.6}, "range_in_decades": 2.7, "H's_rate_over_D's": 3.4}, "250 °C": {"prefactor_THz": 76.0, "log10_of_the_rate_per_second": {"r²SCAN": 6.5, "HSE06": 6.3, "DD-PBE0": 6.1, "HISS": 4.6, "HSE06, relaxed": 6.2}, "range_in_decades": 1.9, "H's_rate_over_D's": 2.1}, "400 °C": {"prefactor_THz": 51.0, "log10_of_the_rate_per_second": {"r²SCAN": 8.0, "HSE06": 7.8, "DD-PBE0": 7.7, "HISS": 6.5, "HSE06, relaxed": 7.8}, "range_in_decades": 1.5, "H's_rate_over_D's": 1.8}}}, {"hop": "H moves among the metals", "saddles_on_the_way": 1, "H_moves_Å": [3.17], "film's_change": {"furthest_move": "O by 0.43 Å"}, "saddle": {"its_unstable_mode_moves_most": "H", "hydrogen": [{"nearest_O_Å": 2.211, "its_metals": "Sn at 1.96 Å (5 O)", "Bader_charge_e": -0.33}], "atoms_within_3.5_Å_of_the_moving_H_xyz": "H 0.00 0.00 0.00; Sn 0.02 -0.34 1.93; O 1.33 1.10 1.39; O -1.30 -1.47 -1.11; O -1.90 0.46 1.36; Sn 0.25 2.45 0.22; Sn -2.90 -0.64 -0.10; Sn -1.13 -0.40 -2.76; O 3.12 0.79 -0.69; O -2.75 0.68 -1.72; O 0.80 0.23 -3.22; O 2.12 -2.00 -1.62; O -0.61 -2.14 2.49; O -1.83 2.79 -0.17", "imaginary_wavenumber_cm⁻¹": 832}, "end": {"hydrogen_is": "H on metal", "hydrogen": [{"nearest_O_Å": 2.286, "its_metals": "Sn at 1.70 Å (5 O)", "Bader_charge_e": -0.29}]}, "end_over_the_start_eV": {"r²SCAN": 1.26, "HSE06": 1.18, "DD-PBE0": 1.18, "HISS": 1.21, "HSE06, relaxed": 1.17}, "barrier_eV": {"r²SCAN": 2.37, "HSE06": 2.37, "DD-PBE0": 2.38, "HISS": 2.55, "HSE06, relaxed": 2.36}, "barrier's_range_across_methods": {"eV": 0.19, "percent_of_their_mean": 8}, "zero-point_change_eV": -0.05, "rates": {"100 °C": {"prefactor_THz": 54.0, "log10_of_the_rate_per_second": {"r²SCAN": -18.3, "HSE06": -18.2, "DD-PBE0": -18.4, "HISS": -20.7, "HSE06, relaxed": -18.1}, "range_in_decades": 2.6, "H's_rate_over_D's": 2.4}, "250 °C": {"prefactor_THz": 32.0, "log10_of_the_rate_per_second": {"r²SCAN": -9.3, "HSE06": -9.3, "DD-PBE0": -9.4, "HISS": -11.0, "HSE06, relaxed": -9.2}, "range_in_decades": 1.9, "H's_rate_over_D's": 1.9}, "400 °C": {"prefactor_THz": 25.0, "log10_of_the_rate_per_second": {"r²SCAN": -4.3, "HSE06": -4.3, "DD-PBE0": -4.4, "HISS": -5.7, "HSE06, relaxed": -4.2}, "range_in_decades": 1.4, "H's_rate_over_D's": 1.7}}}]}], "note_on_the_runs": "A run of rough relaxations has up to four, with the time of all and the steps of the longest.", "run_times": ["rough r²SCAN relaxations of a search, in our DFT code, 9 runs (156 atoms): 360 to 1,546 s each on 4 vCPUs (AMD EPYC, Intel Xeon).", "rough r²SCAN bands, with their saddles and descents, in our DFT code, 23 runs (156 atoms): 547 to 6,569 s each on 4 vCPUs (AMD EPYC, Intel Xeon).", "r²SCAN saddle search and single point, in our DFT code, 3 runs (156 atoms): 196 to 796 s each on 8 vCPUs (AMD EPYC, Intel Xeon).", "single points in HSE06, DD-PBE0, HISS, with the search for lower states, in our DFT code, 6 runs (156 atoms): 580 to 2,563 s each on 16 vCPUs (AMD EPYC, Intel Xeon).", "HSE06 saddle search and single point, in our DFT code, 3 runs (156 atoms): 610 to 1,324 s each on 16 vCPUs (AMD EPYC, Intel Xeon).", "r²SCAN relaxation and single point, in our DFT code, 3 runs (156 atoms): 222 to 369 s each on 8 vCPUs (AMD EPYC, Intel Xeon).", "HSE06 relaxation and single point, in our DFT code, 3 runs (156 atoms): 819 to 1,974 s each on 16 vCPUs (Intel Xeon).", "the whole cell's rough r²SCAN force constants, by finite differences, in our DFT code, 4 runs (156 atoms): 2,820 to 6,422 s each on 16 vCPUs (AMD EPYC, Intel Xeon)."]}